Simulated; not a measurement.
{"material": "P6₃/mmc CrSb(10-10) on P-3m1 CaMg₂N₂(10-11)", "family": "metals on semiconductors and insulators", "design": {"substrate": "CaMg2N2", "film": "CrSb", "fit": 1}, "method": "One abrupt interface between two stoichiometric slabs in vacuum, at 0 K, with the film strained to the substrate. Indices are on the axes of each space group's standard setting. Each crystal was relaxed beforehand in r²SCAN+rVV10 in VASP. The learned potential PET-MAD ranked its faces and endings, and with D3 chose the arrangement, and but for magnetic metals and some other magnets set the film's thinning and inner displacements and each slab's far face, which DFT holds as they are. r²SCAN+rVV10 in our DFT code (PAW, 480 eV, dipole correction) relaxed up to 6 Å on each side of the interface, and the same atoms of each slab alone, for up to three pairs of endings. The values are those of the pair with the highest work of separation less the cost of its two cuts, which is the potential's less what the bare slabs gain in DFT. Band edges are those of the unstrained bulk crystals in HSE06, plus any spin–orbit shift from r²SCAN in VASP, lined up by the atoms' potentials in each slab's middle, and followed to the interface along any field there.", "check_against_measurements": {"summary": "The barriers were compared with published measurements on 249 pairs, whatever face was measured and with a pair's two barriers related by its measured gap, and were 0.45 eV off for electrons and 0.53 for holes (root mean square), with the largest misses on wide gaps. Their differences between two substrates under one metal beat predicting none, though for electrons only narrowly without the gaps of over 5 eV, but those between two metals on one substrate didn't: they were 0.44 eV off against 0.38, though 70% of those measured at 0.2 eV or more had the right sign. The works were compared with those of 62 pairs, mostly from liquid drops on ceramics or glass and then raised by 28% (the median by which the solid metals' calculated surface energies exceed their liquids' measured surface tensions), and were 0.76 J/m² too high on average, most of all on nitrides, SiC and diamond, and their differences were worse than predicting none (1.04 against 0.54 J/m²). The dipole is unchecked. Where two metals' barriers were calculated to differ by 0.65 eV or more, the measured difference was typically a third of that, so a ranking of metals is the calculation's, and may not hold in real contacts. The 25 electron barriers that were calculated at 0.6 eV or less, with 1.5 eV or more for holes, were 0.5 eV too low on average. About a fifth of the library was added after this comparison: most of its magnets, ordered alloys and semimetals, every crystal of over 24 atoms, and those with Pr, Nd or a noble gas. Eleven electron barriers with those metals, seven of them Cr's, were then 0.77 eV off, or 0.43 without Cr on BN, which was 2.2 eV too low. Three more were stopped unfinished.", "properties": {"electron barrier": {"bar": "missed, with an error in a change of substrate of 0.63 eV, against a bar of 0.40 and 1.31 for predicting no change", "least_change_taken_as_resolved": "0.65 eV"}, "hole barrier": {"bar": "missed, with an error in a change of substrate of 0.80 eV, against a bar of 0.40 and 1.71 for predicting no change", "least_change_taken_as_resolved": "0.8 eV"}}, "failed": {"a barrier's change between two metals on one substrate": "an error of 0.44 eV, against a bar of 0.40 and 0.38 for predicting no change", "work of separation": "an error in a change of 1.04 J/m², against a bar of 0.45 and 0.54 for predicting no change"}}, "known_limit": "Against measurements of liquid metals on crystals with a gap, this method's works of separation did worse than predicting no change. They are those of ideal, clean faces, and can be many times the measured ones, above all on diamond, SiC and nitrides.", "warnings": ["r²SCAN often makes a magnetic metal's moments too large, as it may CrSb's.", "Nothing tests how far the two crystals would react in time, or whether this interface could be grown. Other faces, endings or oxygen contents can give very different values."], "substrate": {"formula": "CaMg2N2", "space_group": "P-3m1", "lattice_lengths_A": [3.523, 3.523, 6.041], "face": "(10-11)", "cells_in_the_ending": 1, "outer_planes_before_relaxing": "Mg, CaN at 0.7 Å, N at 1.0 Å, Mg at 1.7 Å", "on_the_relaxed_bare_face": "each element's outermost atom lies at a depth of 0.0 Å for Mg, 0.5 Å for N and 0.6 Å for Ca", "hse06_gap_eV": 3.31, "r2scan_rvv10_gap_without_spin_orbit_coupling_eV": 2.78, "spin_orbit_coupling_included": false, "bare_ionisation_energy_eV": 3.79, "bare_electron_affinity_eV": 0.48}, "film": {"formula": "CrSb", "space_group": "P6_3/mmc", "lattice_lengths_A": [4.161, 4.161, 5.501], "face": "(10-10)", "cells_in_the_ending": 1, "outer_planes_before_relaxing": "Sb, Cr₂ at 1.2 Å, Sb at 2.4 Å", "on_the_relaxed_bare_face": "each element's outermost atom lies at a depth of 0.0 Å for Sb and 1.1 Å for Cr", "space_group_note": "The group is that without the spins. The cell was relaxed in a magnetic order of lower symmetry.", "note": "The lattice lengths are the unstrained crystal's, and the bare levels the strained film's.", "bare_work_function_eV": 4.93}, "fit": "2 cells of CrSb(10-10) on 2 of CaMg₂N₂(10-11), with [1-213] along [2-1-1-3], in 47.7 Å² and 102 atoms; the film is strained by +3.2% and +0.9% in the plane and −2.3% along its normal", "values": {"electron_barrier_eV": 1.54, "hole_barrier_eV": 1.77, "work_of_separation_J_per_m2": 1.08, "shortest_distance_across_A": 2.2, "interface_dipole_eV": 2.91}, "standard_errors": {}, "definitions": {"electron_barrier_eV": "The substrate's conduction edge less the Fermi level.", "hole_barrier_eV": "The Fermi level less the substrate's valence edge.", "work_of_separation_J_per_m2": "The energy to part the interface into two relaxed slabs, with the film still strained.", "shortest_distance_across_A": "The shortest distance between an atom of the substrate and one of the film.", "interface_dipole_eV": "How far joining raises the film's levels against the substrate's, from where a common vacuum level puts them."}, "search": ["the learned potential PET-MAD, with D3's dispersion, relaxed 32 placings, and has a work of separation of 1.32 J/m² for this one", "CaMg₂N₂ ends, before relaxing and in one cell of its face, in Mg, CaN at 0.7 Å, N at 1.0 Å, Mg at 1.7 Å", "CrSb ends, before relaxing and in one cell of its face, in Sb, Cr₂ at 1.2 Å, Sb at 2.4 Å", "the potential has no spin, and was given V in place of Cr", "in the search, magnetic CrSb kept its bulk's structure throughout"], "other_endings": [], "bonding": "shortest distance across 2.20 Å (Sb–N, the film's atom first); contacts within 1.17 times their covalent radii and 0.7 Å of both atoms' shortest: Sb–N 4.2 per nm² at 2.20–2.32 Å, Sb–Mg 4.2 per nm² at 2.84–2.89 Å, Cr–Mg 6.3 per nm² at 2.90–3.19 Å, Cr–Ca 4.2 per nm² at 3.57–3.65 Å", "magnetism": ["bulk CrSb is antiferromagnetic, with 3.4 µB on Cr, which came lowest from 6 collinear starts in VASP's r²SCAN before it was relaxed, by 107 meV for each magnetic atom; longer and non-collinear orders weren't tried, and the real crystal's may differ", "in our DFT code's spheres, which differ from VASP's, its magnetic atoms nearest the interface have 3.3 to 3.6 µB on Cr, against 3.4 µB on Cr at the bare face; inside the slab they have 3.2 µB on Cr", "CrSb's cells are counted as magnetic ones, and its slab's moments needn't cancel", "with spins started as in the bulk, the joined cell has 0.1 µB, and its parts 0.0"], "moments_of_the_structures_atoms_bohr_magnetons": [0.0, -0.0, 0.0, -0.0, -0.0, -0.0, 0.0, 0.0, -0.0, -0.0, 0.0, 0.0, 0.0, -0.0, 0.0, 0.0, -0.0, -0.0, -0.0, 0.0, 0.0, -0.0, 0.0, 0.0, -0.0, -0.0, 0.0, 0.0, -0.0, 0.0, 0.0, 0.02, 0.0, -0.01, -0.0, 0.0, -0.0, 0.0, -0.0, -0.0, 0.0, 0.0, 0.0, -0.0, 0.0, -0.0, 0.0, 0.0, 0.0, 0.0, 0.0, 0.0, 0.0, 0.0, -0.0, 0.0, 0.0, 0.0, -0.0, -0.0, 0.0, 0.0, -0.0, -0.0, 0.0, 0.0, -0.02, 0.0, 0.01, -0.0, -0.0, 3.45, -3.45, 0.0, -0.0, 3.24, -3.23, 0.0, -0.0, 3.23, -3.24, -0.01, -0.01, 3.38, -3.5, -0.0, -0.0, 3.45, -3.45, 0.0, -0.0, 3.24, -3.24, -0.0, 0.0, 3.23, -3.24, 0.0, 0.0, 3.61, -3.33, 0.01], "structure": {"cell_A": [[1.762, 6.768, 0.0], [-7.046, 0.0, 0.0], [0.0, 0.0, 46.08]], "symbols": "Mg N Ca N Mg Mg N Ca N Mg Mg N Ca N Mg Mg N Ca N Mg Mg N Ca N Mg Mg N Ca N Mg Mg N Ca N Mg Mg N Ca N Mg Mg N Ca N Mg Mg N Ca N Mg Mg N Ca N Mg Mg N Ca N Mg Mg N Ca N Mg Mg N Ca N Mg Sb Cr Cr Sb Sb Cr Cr Sb Sb Cr Cr Sb Sb Cr Cr Sb Sb Cr Cr Sb Sb Cr Cr Sb Sb Cr Cr Sb Sb Cr Cr Sb", "substrate_atoms": 70, "positions_from_the_learned_potential_A": [[-3.53, 2.34, 6.94], [-1.76, 3.3, 7.47], [-3.52, 5.35, 7.57], [-3.53, 0.38, 7.91], [-1.77, 1.32, 8.56], [-1.76, 3.8, 9.52], [-3.52, 4.75, 10.19], [-1.76, 6.64, 10.39], [-1.76, 1.79, 10.6], [-3.52, 2.75, 11.22], [-3.52, 5.18, 12.27], [-1.76, 6.13, 12.92], [-1.76, 1.27, 13.1], [-3.52, 3.17, 13.28], [-1.76, 4.12, 13.94], [-1.76, 6.55, 14.99], [-1.76, 0.74, 15.65], [-3.52, 2.64, 15.82], [-1.76, 4.54, 16.0], [-3.52, 5.5, 16.66], [-1.76, 1.16, 17.71], [-3.52, 2.12, 18.37], [-1.76, 4.02, 18.55], [-3.52, 5.92, 18.73], [-3.52, 0.11, 19.38], [-3.53, 2.54, 20.42], [-1.76, 3.47, 21.14], [-3.48, 5.41, 21.29], [-3.55, 0.52, 21.41], [-1.82, 1.41, 22.06], [-1.59, 3.82, 23.22], [-3.55, 4.86, 23.86], [-1.69, 6.54, 24.38], [-1.86, 1.83, 24.08], [-3.6, 2.8, 24.62], [-0.0, 2.34, 6.94], [-5.29, 3.3, 7.47], [0.0, 5.35, 7.57], [-0.0, 0.38, 7.91], [-5.29, 1.32, 8.56], [-5.28, 3.8, 9.52], [0.0, 4.75, 10.19], [-5.29, 6.64, 10.39], [-5.28, 1.79, 10.6], [-0.0, 2.75, 11.22], [-0.0, 5.18, 12.27], [-5.28, 6.13, 12.92], [-5.28, 1.27, 13.1], [-0.0, 3.17, 13.28], [-5.28, 4.12, 13.94], [-5.28, 6.55, 14.99], [-5.28, 0.74, 15.65], [0.0, 2.64, 15.82], [-5.28, 4.54, 16.0], [0.0, 5.5, 16.66], [-5.28, 1.16, 17.71], [0.0, 2.12, 18.37], [-5.28, 4.02, 18.55], [-0.0, 5.92, 18.73], [0.0, 0.11, 19.38], [0.0, 2.53, 20.45], [-5.28, 3.51, 21.06], [-0.03, 5.42, 21.25], [0.01, 0.53, 21.47], [-5.25, 1.48, 22.13], [-5.35, 3.97, 23.05], [0.03, 4.99, 23.74], [-0.0, 0.15, 23.99], [-5.4, 2.08, 24.12], [0.5, 3.54, 25.29], [-0.57, 5.09, 39.14], [-0.35, 2.55, 37.97], [-5.2, 4.24, 37.97], [-2.78, 3.4, 36.8], [0.75, 3.4, 35.62], [-6.08, 0.86, 34.45], [-3.88, 2.55, 34.45], [-4.1, 5.09, 33.28], [-0.57, 5.09, 32.1], [-0.35, 2.55, 30.93], [-5.2, 4.24, 30.93], [-2.78, 3.4, 29.75], [0.75, 3.4, 28.58], [-1.67, 4.24, 27.41], [0.53, 5.93, 27.41], [-4.1, 5.09, 26.23], [-4.98, 1.7, 39.14], [-3.0, 5.93, 37.97], [-2.56, 0.86, 37.97], [-0.13, 0.01, 36.8], [-3.66, 0.01, 35.62], [-1.67, 4.24, 34.45], [0.53, 5.93, 34.45], [-1.45, 1.7, 33.28], [-4.98, 1.7, 32.1], [-3.0, 5.93, 30.93], [-2.56, 0.86, 30.93], [-0.13, 0.01, 29.75], [-3.66, 0.01, 28.58], [-6.08, 0.86, 27.41], [-3.88, 2.55, 27.41], [-1.45, 1.7, 26.23]], "relaxed_positions_A": [[-3.53, 2.34, 6.94], [-1.76, 3.3, 7.47], [-3.52, 5.35, 7.57], [-3.53, 0.38, 7.91], [-1.77, 1.32, 8.56], [-1.76, 3.8, 9.52], [-3.52, 4.75, 10.19], [-1.76, 6.64, 10.39], [-1.76, 1.79, 10.6], [-3.52, 2.75, 11.22], [-3.52, 5.18, 12.27], [-1.76, 6.13, 12.92], [-1.76, 1.27, 13.1], [-3.52, 3.17, 13.28], [-1.76, 4.12, 13.94], [-1.76, 6.55, 14.99], [-1.76, 0.74, 15.65], [-3.52, 2.64, 15.82], [-1.76, 4.54, 16.0], [-3.52, 5.5, 16.66], [-1.76, 1.16, 17.71], [-3.52, 2.12, 18.37], [-1.76, 4.02, 18.55], [-3.52, 5.92, 18.73], [-3.52, 0.11, 19.38], [-3.53, 2.54, 20.43], [-1.77, 3.46, 21.16], [-3.48, 5.4, 21.3], [-3.55, 0.51, 21.42], [-1.82, 1.42, 22.1], [-1.6, 3.8, 23.27], [-3.51, 4.81, 23.92], [-1.62, 6.52, 24.36], [-1.92, 1.82, 24.16], [-3.7, 2.72, 24.66], [-0.0, 2.34, 6.94], [-5.29, 3.3, 7.47], [0.0, 5.35, 7.57], [-0.0, 0.38, 7.91], [-5.29, 1.32, 8.56], [-5.28, 3.8, 9.52], [0.0, 4.75, 10.19], [-5.29, 6.64, 10.39], [-5.28, 1.79, 10.6], [-0.0, 2.75, 11.22], [0.0, 5.18, 12.27], [-5.28, 6.13, 12.92], [-5.28, 1.27, 13.1], [0.0, 3.17, 13.28], [-5.28, 4.12, 13.94], [-5.28, 6.55, 14.99], [-5.28, 0.74, 15.65], [0.0, 2.64, 15.82], [-5.28, 4.54, 16.0], [0.0, 5.5, 16.66], [-5.28, 1.16, 17.71], [0.0, 2.12, 18.37], [-5.28, 4.02, 18.55], [0.0, 5.92, 18.73], [0.0, 0.11, 19.38], [-0.0, 2.53, 20.46], [-5.27, 3.53, 21.03], [-0.03, 5.42, 21.27], [-0.0, 0.52, 21.47], [-5.26, 1.47, 22.12], [-5.37, 3.95, 23.04], [0.04, 4.98, 23.73], [0.02, 0.18, 24.03], [-5.48, 2.1, 24.06], [0.51, 3.54, 25.28], [-0.41, 5.16, 39.24], [-0.19, 2.62, 38.07], [-5.03, 4.31, 38.07], [-2.61, 3.46, 36.9], [0.91, 3.46, 35.72], [-5.91, 0.93, 34.55], [-3.71, 2.62, 34.55], [-3.93, 5.16, 33.38], [-0.41, 5.16, 32.2], [-0.17, 2.62, 31.0], [-5.05, 4.3, 31.01], [-2.6, 3.48, 29.91], [0.9, 3.46, 28.61], [-1.5, 4.3, 27.47], [0.68, 5.95, 27.36], [-3.84, 5.11, 26.2], [-4.81, 1.77, 39.24], [-2.83, 6.0, 38.07], [-2.39, 0.93, 38.07], [0.03, 0.08, 36.9], [-3.49, 0.08, 35.72], [-1.51, 4.31, 34.55], [0.69, 6.0, 34.55], [-1.29, 1.77, 33.38], [-4.81, 1.77, 32.2], [-2.82, 6.02, 31.01], [-2.4, 0.91, 31.0], [0.03, 0.07, 29.8], [-3.5, 0.07, 28.6], [-5.89, 0.94, 27.32], [-3.74, 2.65, 27.56], [-1.49, 1.73, 26.32]], "largest_force_eV_per_A": 0.054}, "run_times": ["structure search with the learned potential PET-MAD and D3 (102 atoms): 161 s on 16 vCPUs (AMD EPYC).", "r²SCAN+rVV10 potentials and edges of a bulk crystal in our DFT code (5 atoms): 5 s on 16 vCPUs (AMD EPYC).", "HSE06 band edges of a bulk crystal in our DFT code (5 atoms): 5 s on 16 vCPUs (AMD EPYC).", "r²SCAN+rVV10 relaxation of a slab in our DFT code, 3 runs (32 to 102 atoms): 59 to 2,314 s each on 16 vCPUs (AMD EPYC).", "r²SCAN+rVV10 single point of a slab in our DFT code (102 atoms): 689 s on 60 vCPUs (AMD EPYC).", "r²SCAN+rVV10 single point of a slab in our DFT code, 2 runs (32 to 70 atoms): 93 to 96 s each on 16 vCPUs (AMD EPYC, Intel Xeon)."]}